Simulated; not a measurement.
{"material": "R-3 CrBr₃(0001) on P4₂/nmc ZrO₂(101)", "family": "junctions of semiconductors and insulators", "design": {"substrate": "ZrO2 P4_2/nmc", "film": "CrBr3", "fit": 1}, "method": "One abrupt interface between two stoichiometric slabs in vacuum, at 0 K, with the film strained to the substrate. Indices are on the axes of each space group's standard setting. Each crystal was relaxed beforehand in r²SCAN+rVV10 in VASP. The learned potential PET-MAD ranked its faces and endings, and with D3 chose the arrangement, and but for magnetic metals and some other magnets set the film's thinning and inner displacements and each slab's far face, which DFT holds as they are. r²SCAN+rVV10 in our DFT code (PAW, 480 eV, dipole correction) relaxed up to 6 Å on each side of the interface, and the same atoms of each slab alone, for up to three pairs of endings. The values are those of the pair with the highest work of separation less the cost of its two cuts, which is the potential's less what the bare slabs gain in DFT. Band edges are those of the unstrained bulk crystals in HSE06, plus any spin–orbit shift from r²SCAN in VASP, lined up by the atoms' potentials in each slab's middle, and followed to the interface along any field there.", "check_against_measurements": {"summary": "The valence offsets were compared with published measurements on 103 pairs, whatever face was measured, and the conduction offsets on 40, many of them derived from measured gaps. They were 0.91 and 0.93 eV off (root mean square). Half of the valence offsets were within 0.38 eV, but 19 missed by over 1 eV, and the worst by 3.9 eV. Sorted afterwards, those with a face that is said to be made neutral by a partly filled plane, or with a warning of a field, did no better than predicting no change, and those with a gap of over 6 eV were about 1.2 eV off. The work and the dipole are unchecked. About a fifth of the library was added after this comparison: most of its magnets, ordered alloys and semimetals, every crystal of over 24 atoms, and those with Pr, Nd or a noble gas.", "properties": {"valence offset": {"bar": "missed, with a mean error in a change of 0.92 eV, against a bar of 0.35 and 1.76 for predicting no change", "least_change_taken_as_resolved": "0.95 eV"}, "conduction offset": {"bar": "missed, with a mean error in a change of 0.70 eV, against a bar of 0.35 and 1.42 for predicting no change", "least_change_taken_as_resolved": "0.95 eV"}}}, "known_limit": "Our DFT code often warns that a k-mesh, which is shifted off Γ, lacks the crystal's symmetry. For 107 bulk crystals with that warning, the HSE06 gaps were within 0.1 eV of VASP's. Its effect on the slabs is untested.", "warnings": ["HSE06 can miss a magnet's gap by over 1 eV. It makes those of iron(III)'s and chromium(III)'s oxides too wide, and those of manganese(II)'s compounds too narrow.", "Nothing tests how far the two crystals would react in time, or whether this interface could be grown. Other faces, endings or oxygen contents can give very different values."], "substrate": {"formula": "ZrO2", "space_group": "P4_2/nmc", "lattice_lengths_A": [3.596, 3.596, 5.201], "face": "(101)", "cells_in_the_ending": 1, "outer_planes_before_relaxing": "O₂, Zr₂ at 0.9 Å, O₂ at 1.6 Å, O₂ at 3.1 Å", "on_the_relaxed_bare_face": "each element's outermost atom lies at a depth of 0.0 Å for O and 0.8 Å for Zr", "hse06_gap_eV": 5.69, "r2scan_rvv10_gap_without_spin_orbit_coupling_eV": 4.58, "spin_orbit_coupling_included": true, "bare_ionisation_energy_eV": 8.26, "bare_electron_affinity_eV": 2.57}, "film": {"formula": "CrBr3", "space_group": "R-3", "lattice_lengths_A": [6.324, 6.324, 18.365], "face": "(0001)", "cells_in_the_ending": 1, "outer_planes_before_relaxing": "Br₃, Cr₂ at 1.4 Å, Br₃ at 2.9 Å", "on_the_relaxed_bare_face": "each element's outermost atom lies at a depth of 0.0 Å for Br and 1.4 Å for Cr", "note": "The lattice lengths are the unstrained crystal's, and the bare levels the strained film's.", "hse06_gap_eV": 3.0, "r2scan_rvv10_gap_without_spin_orbit_coupling_eV": 2.02, "spin_orbit_coupling_included": true, "bare_ionisation_energy_eV": 7.43, "bare_electron_affinity_eV": 4.43}, "fit": "2 cells of CrBr₃(0001) on 3 of ZrO₂(101), with [1-210] along [10-1], in 68.2 Å² and 174 atoms; the film is strained by +0.0% and −1.5% in the plane and +0.9% along its normal", "values": {"valence_offset_eV": 0.4, "conduction_offset_eV": -2.29, "work_of_separation_J_per_m2": 0.35, "shortest_distance_across_A": 3.32, "interface_dipole_eV": -0.43, "alignment": "straddling (type I), with the lower conduction edge in CrBr₃ and the higher valence edge in CrBr₃"}, "standard_errors": {}, "definitions": {"valence_offset_eV": "The film's valence edge less the substrate's.", "conduction_offset_eV": "The film's conduction edge less the substrate's.", "work_of_separation_J_per_m2": "The energy to part the interface into two relaxed slabs, with the film still strained.", "shortest_distance_across_A": "The shortest distance between an atom of the substrate and one of the film.", "interface_dipole_eV": "How far joining raises the film's levels against the substrate's, from where a common vacuum level puts them."}, "search": ["the learned potential PET-MAD, with D3's dispersion, relaxed 32 placings, and has a work of separation of 0.35 J/m² for this one", "ZrO₂ ends, before relaxing and in one cell of its face, in O₂, Zr₂ at 0.9 Å, O₂ at 1.6 Å, O₂ at 3.1 Å", "CrBr₃ ends, before relaxing and in one cell of its face, in Br₃, Cr₂ at 1.4 Å, Br₃ at 2.9 Å", "the potential has no spin, and was given Al in place of Cr", "in the search, magnetic CrBr₃ kept its bulk's structure throughout"], "other_endings": [], "bonding": "shortest distance across 3.32 Å (Br–O, the film's atom first); contacts within 1.17 times their covalent radii and 0.7 Å of both atoms' shortest: none", "magnetism": ["bulk CrBr₃ is ferromagnetic, with 3.0 µB on Cr and 3.0 µB for each formula unit, which came lowest from 8 collinear starts in VASP's r²SCAN before it was relaxed, though another nearly ties with it; longer and non-collinear orders weren't tried, and the real crystal's may differ", "in our DFT code's spheres, which differ from VASP's, its magnetic atoms nearest the interface have 2.8 µB on Cr, against 2.8 µB on Cr at the bare face; inside the slab they have 2.8 µB on Cr", "CrBr₃'s spin–orbit shifts are for one arbitrary direction of its spins", "with spins started as in the bulk, the joined cell has 36.0 µB, and its parts 36.0"], "moments_of_the_structures_atoms_bohr_magnetons": [-0.0, -0.0, 0.0, 0.0, 0.0, -0.0, 0.0, 0.0, -0.0, -0.0, 0.0, -0.0, -0.0, 0.0, -0.0, -0.0, 0.0, 0.0, 0.0, -0.0, -0.0, -0.0, -0.0, -0.0, -0.0, 0.0, 0.0, 0.0, -0.0, -0.0, 0.0, -0.0, 0.0, 0.0, 0.0, 0.0, -0.0, -0.0, 0.0, 0.0, -0.0, -0.0, -0.0, -0.0, 0.0, 0.0, 0.0, -0.0, 0.0, 0.0, -0.0, -0.0, 0.0, -0.0, 0.0, 0.0, -0.0, -0.0, 0.0, 0.0, 0.0, -0.0, -0.0, -0.0, -0.0, -0.0, -0.0, -0.0, 0.0, 0.0, -0.0, -0.0, -0.0, -0.0, 0.0, 0.0, 0.0, 0.0, -0.0, -0.0, 0.0, 0.0, -0.0, -0.0, -0.0, -0.0, -0.0, 0.0, 0.0, -0.0, -0.0, -0.0, -0.0, -0.0, 0.0, -0.0, 0.0, -0.0, -0.0, 0.0, 0.0, 0.0, -0.0, -0.0, -0.0, -0.0, -0.0, -0.0, 0.0, -0.0, 0.0, 0.0, -0.0, -0.0, -0.0, -0.0, 0.0, 0.0, 0.0, 0.0, -0.0, -0.0, 0.0, 0.0, -0.0, -0.01, -0.04, -0.03, -0.04, 2.83, 2.83, -0.04, -0.03, -0.04, -0.04, -0.03, -0.04, 2.83, 2.83, -0.04, -0.03, -0.04, -0.03, -0.04, -0.04, 2.84, 2.84, -0.04, -0.03, -0.03, -0.04, -0.03, -0.04, 2.83, 2.83, -0.04, -0.03, -0.04, -0.04, -0.03, -0.04, 2.83, 2.83, -0.04, -0.03, -0.04, -0.04, -0.03, -0.03, 2.84, 2.84, -0.03, -0.04, -0.04], "structure": {"cell_A": [[0.0, 6.323, 0.0], [-10.788, 0.0, 0.0], [0.0, 0.0, 50.4]], "symbols": "O O Zr Zr O O O O Zr Zr O O O O Zr Zr O O O O Zr Zr O O O O Zr Zr O O O O Zr Zr O O O O Zr Zr O O O O Zr Zr O O O O Zr Zr O O O O Zr Zr O O O O Zr Zr O O O O Zr Zr O O O O Zr Zr O O O O Zr Zr O O O O Zr Zr O O O O Zr Zr O O O O Zr Zr O O O O Zr Zr O O O O Zr Zr O O O O Zr Zr O O O O Zr Zr O O Br Br Br Cr Cr Br Br Br Br Br Br Cr Cr Br Br Br Br Br Br Cr Cr Br Br Br Br Br Br Cr Cr Br Br Br Br Br Br Cr Cr Br Br Br Br Br Br Cr Cr Br Br Br", "substrate_atoms": 126, "positions_from_the_learned_potential_A": [[-5.41, 5.76, 6.52], [-7.19, 2.26, 6.74], [-7.17, 4.58, 7.47], [-5.4, 1.31, 7.35], [-5.39, 3.7, 8.04], [-7.2, 0.11, 8.3], [-5.4, 1.54, 9.44], [-7.19, 4.3, 9.7], [-7.19, 0.29, 10.35], [-5.39, 3.41, 10.3], [-5.39, 5.74, 10.92], [-7.19, 2.17, 11.2], [-5.39, 3.61, 12.39], [-7.19, 0.02, 12.68], [-7.19, 2.33, 13.27], [-5.39, 5.49, 13.27], [-5.39, 1.47, 13.87], [-7.19, 4.21, 14.16], [-5.39, 5.66, 15.34], [-7.19, 2.07, 15.64], [-7.19, 4.37, 16.23], [-5.39, 1.21, 16.23], [-5.39, 3.52, 16.82], [-7.19, 6.25, 17.12], [-5.39, 1.38, 18.3], [-7.19, 4.11, 18.6], [-7.19, 0.09, 19.19], [-5.39, 3.26, 19.19], [-5.39, 5.56, 19.78], [-7.19, 1.97, 20.08], [-5.41, 3.41, 21.26], [-7.19, 6.16, 21.54], [-7.17, 2.17, 22.16], [-5.39, 5.3, 22.11], [-5.37, 1.29, 22.76], [-7.23, 4.04, 23.03], [-5.45, 5.47, 24.16], [-7.16, 1.88, 24.42], [-7.21, 4.27, 25.1], [-5.31, 1.01, 25.0], [-5.4, 3.31, 25.71], [-7.29, 6.14, 25.93], [-1.82, 5.76, 6.52], [-3.59, 2.26, 6.74], [-3.58, 4.58, 7.47], [-1.8, 1.31, 7.35], [-1.79, 3.7, 8.04], [-3.6, 0.11, 8.3], [-1.8, 1.54, 9.44], [-3.59, 4.3, 9.7], [-3.59, 0.29, 10.35], [-1.8, 3.41, 10.3], [-1.8, 5.74, 10.92], [-3.6, 2.17, 11.2], [-1.8, 3.61, 12.39], [-3.6, 0.02, 12.68], [-3.6, 2.33, 13.27], [-1.8, 5.49, 13.27], [-1.8, 1.47, 13.87], [-3.6, 4.21, 14.16], [-1.8, 5.66, 15.34], [-3.6, 2.07, 15.64], [-3.6, 4.37, 16.23], [-1.8, 1.21, 16.23], [-1.8, 3.52, 16.82], [-3.6, 6.25, 17.12], [-1.8, 1.38, 18.3], [-3.6, 4.11, 18.6], [-3.6, 0.09, 19.19], [-1.8, 3.26, 19.19], [-1.8, 5.56, 19.78], [-3.6, 1.97, 20.08], [-1.81, 3.41, 21.26], [-3.59, 6.16, 21.54], [-3.57, 2.17, 22.16], [-1.79, 5.3, 22.12], [-1.78, 1.29, 22.76], [-3.63, 4.04, 23.03], [-1.85, 5.47, 24.17], [-3.57, 1.88, 24.42], [-3.62, 4.26, 25.1], [-1.72, 1.02, 25.01], [-1.8, 3.31, 25.71], [-3.7, 6.14, 25.93], [-9.01, 5.76, 6.52], [-10.79, 2.26, 6.74], [-10.77, 4.58, 7.47], [-8.99, 1.31, 7.35], [-8.98, 3.7, 8.04], [-0.01, 0.11, 8.3], [-8.99, 1.54, 9.44], [-10.78, 4.3, 9.7], [-10.79, 0.29, 10.35], [-8.99, 3.41, 10.3], [-8.99, 5.74, 10.92], [-0.0, 2.17, 11.2], [-8.99, 3.61, 12.39], [0.0, 0.02, 12.68], [0.0, 2.33, 13.27], [-8.99, 5.49, 13.27], [-8.99, 1.47, 13.87], [0.0, 4.21, 14.16], [-8.99, 5.66, 15.34], [0.0, 2.07, 15.64], [0.0, 4.37, 16.23], [-8.99, 1.21, 16.23], [-8.99, 3.52, 16.82], [0.0, 6.25, 17.12], [-8.99, 1.38, 18.3], [0.0, 4.11, 18.6], [0.0, 0.09, 19.19], [-8.99, 3.26, 19.19], [-8.99, 5.56, 19.78], [0.0, 1.97, 20.08], [-9.0, 3.42, 21.26], [-10.78, 6.16, 21.54], [-10.77, 2.17, 22.16], [-8.99, 5.3, 22.12], [-8.97, 1.28, 22.75], [-0.03, 4.04, 23.03], [-9.05, 5.47, 24.17], [-10.76, 1.87, 24.42], [-0.02, 4.27, 25.11], [-8.91, 1.02, 25.01], [-8.99, 3.31, 25.71], [-0.11, 6.13, 25.95], [-5.33, 5.17, 43.88], [-7.22, 2.18, 43.88], [-3.73, 2.01, 43.88], [-3.63, 6.28, 42.43], [-5.43, 3.12, 42.43], [-3.73, 4.24, 40.98], [-1.84, 0.9, 40.98], [-5.33, 1.07, 40.98], [-7.13, 2.0, 37.7], [-3.62, 2.18, 37.7], [-5.53, 5.17, 37.7], [-5.43, 3.12, 36.26], [-1.83, 3.12, 36.25], [-5.52, 1.07, 34.81], [-3.63, 4.06, 34.81], [-7.12, 4.23, 34.81], [-3.53, 2.0, 31.53], [-5.42, 5.34, 31.53], [-1.93, 5.17, 31.53], [-7.23, 6.28, 30.09], [-3.63, 6.28, 30.08], [-1.93, 1.07, 28.64], [-5.43, 0.9, 28.64], [-3.53, 4.23, 28.64], [-10.72, 2.0, 43.88], [-1.83, 5.34, 43.88], [-9.12, 5.17, 43.88], [-9.02, 3.12, 42.43], [-0.03, 6.28, 42.43], [-9.12, 1.07, 40.98], [-7.23, 4.06, 40.98], [-10.72, 4.23, 40.98], [-1.74, 5.17, 37.7], [-9.02, 5.34, 37.7], [-0.13, 2.01, 37.7], [-0.03, 6.28, 36.26], [-7.23, 6.28, 36.25], [-0.13, 4.24, 34.81], [-9.03, 0.9, 34.81], [-1.73, 1.07, 34.81], [-8.93, 5.17, 31.53], [-0.03, 2.18, 31.53], [-7.33, 2.01, 31.53], [-1.83, 3.12, 30.09], [-9.02, 3.12, 30.08], [-7.32, 4.24, 28.64], [-0.04, 4.06, 28.64], [-8.92, 1.07, 28.64]], "relaxed_positions_A": [[-5.41, 5.76, 6.52], [-7.19, 2.26, 6.74], [-7.17, 4.58, 7.47], [-5.4, 1.31, 7.35], [-5.39, 3.7, 8.04], [-7.2, 0.11, 8.3], [-5.4, 1.54, 9.44], [-7.19, 4.3, 9.7], [-7.19, 0.29, 10.35], [-5.39, 3.41, 10.3], [-5.39, 5.74, 10.92], [-7.19, 2.17, 11.2], [-5.39, 3.61, 12.39], [-7.19, 0.02, 12.68], [-7.19, 2.33, 13.27], [-5.39, 5.49, 13.27], [-5.39, 1.47, 13.87], [-7.19, 4.21, 14.16], [-5.39, 5.66, 15.34], [-7.19, 2.07, 15.64], [-7.19, 4.37, 16.23], [-5.39, 1.21, 16.23], [-5.39, 3.52, 16.82], [-7.19, 6.25, 17.12], [-5.39, 1.38, 18.3], [-7.19, 4.11, 18.6], [-7.19, 0.09, 19.19], [-5.39, 3.26, 19.19], [-5.39, 5.56, 19.78], [-7.19, 1.97, 20.08], [-5.41, 3.41, 21.27], [-7.19, 6.17, 21.54], [-7.17, 2.16, 22.16], [-5.39, 5.3, 22.12], [-5.38, 1.28, 22.76], [-7.22, 4.05, 23.02], [-5.44, 5.46, 24.17], [-7.16, 1.89, 24.43], [-7.21, 4.26, 25.1], [-5.33, 1.01, 25.0], [-5.4, 3.32, 25.72], [-7.27, 6.14, 25.93], [-1.82, 5.76, 6.52], [-3.59, 2.26, 6.74], [-3.58, 4.58, 7.47], [-1.8, 1.31, 7.35], [-1.79, 3.7, 8.04], [-3.6, 0.11, 8.3], [-1.8, 1.54, 9.44], [-3.59, 4.3, 9.7], [-3.59, 0.29, 10.35], [-1.8, 3.41, 10.3], [-1.8, 5.74, 10.92], [-3.6, 2.17, 11.2], [-1.8, 3.61, 12.39], [-3.6, 0.02, 12.68], [-3.6, 2.33, 13.27], [-1.8, 5.49, 13.27], [-1.8, 1.47, 13.87], [-3.6, 4.21, 14.16], [-1.8, 5.66, 15.34], [-3.6, 2.07, 15.64], [-3.6, 4.37, 16.23], [-1.8, 1.21, 16.23], [-1.8, 3.52, 16.82], [-3.6, 6.25, 17.12], [-1.8, 1.38, 18.3], [-3.6, 4.11, 18.6], [-3.6, 0.09, 19.19], [-1.8, 3.26, 19.19], [-1.8, 5.56, 19.78], [-3.6, 1.97, 20.08], [-1.81, 3.41, 21.26], [-3.59, 6.17, 21.54], [-3.57, 2.16, 22.16], [-1.79, 5.3, 22.12], [-1.78, 1.28, 22.76], [-3.62, 4.05, 23.02], [-1.84, 5.47, 24.18], [-3.57, 1.89, 24.43], [-3.61, 4.26, 25.1], [-1.73, 1.02, 25.01], [-1.8, 3.31, 25.71], [-3.69, 6.14, 25.93], [-9.01, 5.76, 6.52], [-10.79, 2.26, 6.74], [-10.77, 4.58, 7.47], [-8.99, 1.31, 7.35], [-8.98, 3.7, 8.04], [-0.01, 0.11, 8.3], [-8.99, 1.54, 9.44], [-10.78, 4.3, 9.7], [-10.79, 0.29, 10.35], [-8.99, 3.41, 10.3], [-8.99, 5.74, 10.92], [-0.0, 2.17, 11.2], [-8.99, 3.61, 12.39], [0.0, 0.02, 12.68], [0.0, 2.33, 13.27], [-8.99, 5.49, 13.27], [-8.99, 1.47, 13.87], [0.0, 4.21, 14.16], [-8.99, 5.66, 15.34], [0.0, 2.07, 15.64], [0.0, 4.37, 16.23], [-8.99, 1.21, 16.23], [-8.99, 3.52, 16.82], [0.0, 6.25, 17.12], [-8.99, 1.38, 18.3], [0.0, 4.11, 18.6], [0.0, 0.09, 19.19], [-8.99, 3.26, 19.19], [-8.99, 5.56, 19.78], [0.0, 1.97, 20.08], [-9.0, 3.41, 21.26], [-10.78, 6.17, 21.54], [-10.77, 2.16, 22.17], [-8.99, 5.3, 22.12], [-8.97, 1.28, 22.76], [-0.03, 4.05, 23.03], [-9.04, 5.47, 24.18], [-10.76, 1.88, 24.43], [-0.02, 4.27, 25.11], [-8.92, 1.03, 25.0], [-8.99, 3.31, 25.71], [-0.1, 6.13, 25.95], [-5.33, 5.16, 43.86], [-7.22, 2.18, 43.86], [-3.73, 2.01, 43.86], [-3.63, 6.28, 42.41], [-5.43, 3.11, 42.4], [-3.72, 4.23, 40.96], [-1.84, 0.89, 40.96], [-5.33, 1.06, 40.96], [-7.13, 2.0, 37.68], [-3.62, 2.18, 37.68], [-5.53, 5.17, 37.68], [-5.43, 3.11, 36.24], [-1.83, 3.11, 36.23], [-5.52, 1.07, 34.79], [-3.63, 4.05, 34.79], [-7.12, 4.22, 34.79], [-3.54, 2.0, 31.52], [-5.42, 5.34, 31.52], [-1.92, 5.17, 31.51], [-7.23, 6.28, 30.07], [-3.62, 6.28, 30.06], [-1.91, 1.08, 28.62], [-5.43, 0.91, 28.63], [-3.55, 4.23, 28.64], [-10.72, 2.0, 43.86], [-1.83, 5.34, 43.86], [-9.12, 5.17, 43.86], [-9.02, 3.11, 42.41], [-0.03, 6.28, 42.4], [-9.12, 1.07, 40.96], [-7.23, 4.05, 40.96], [-10.72, 4.22, 40.96], [-1.73, 5.16, 37.68], [-9.02, 5.34, 37.68], [-0.13, 2.01, 37.68], [-0.03, 6.28, 36.24], [-7.22, 6.28, 36.23], [-0.13, 4.23, 34.79], [-9.03, 0.89, 34.79], [-1.73, 1.06, 34.79], [-8.94, 5.16, 31.52], [-0.03, 2.17, 31.52], [-7.32, 2.0, 31.52], [-1.84, 3.12, 30.08], [-9.02, 3.12, 30.07], [-7.3, 4.23, 28.65], [-0.03, 4.07, 28.63], [-8.94, 1.08, 28.63]], "largest_force_eV_per_A": 0.048}, "run_times": ["structure search with the learned potential PET-MAD and D3 (174 atoms): 349 s on 16 vCPUs (AMD EPYC).", "r²SCAN+rVV10 potentials and edges of a bulk crystal in our DFT code, 2 runs (6 to 8 atoms): 4 to 20 s each on 16 vCPUs (AMD EPYC, Intel Xeon).", "HSE06 band edges of a bulk crystal in our DFT code, 2 runs (6 to 8 atoms): 6 to 19 s each on 16 vCPUs (AMD EPYC).", "r²SCAN+rVV10 relaxation of a slab in our DFT code, 3 runs (48 to 174 atoms): 120 to 979 s each on 16 vCPUs (Intel Xeon).", "r²SCAN+rVV10 single point of a slab in our DFT code, 3 runs (48 to 174 atoms): 65 to 339 s each on 16 vCPUs (AMD EPYC, Intel Xeon)."]}